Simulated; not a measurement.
{"series": "Adsorption of the methylsilanes on Ir(111), with a quarter layer of O in fcc hollows (2×2)", "what_changes": "the number of methyl groups", "about": "These values are gathered from the members' own records, and the series may have further members that aren't given here. A pair of members is compared in the methods that have both. The methods disagree on it if two put it in opposite orders, each by more than any stated margin, and it's otherwise too close to tell if one is within that margin. Signs are counted likewise. A percentage is null where the mean size is within the margin. Agreement between methods doesn't show that they're right.", "quantities": [{"quantity": "adsorption energy, in eV", "methods_and_checks": ["Plane-wave PAW DFT, with one adsorbate in a periodic slab's cell. A learned potential proposed the poses, r²SCAN+rVV10 relaxed the best, and the other functionals took its lowest structure, which they relaxed again on metals and left as it was elsewhere, so another form may be lower in them. Each value is for the lowest structure found in which the adsorbate stays whole, counted from the clean slab and the free adsorbate, and is negative for binding. A member that reacted in every start, or in effect in its lowest structure, is missing. Reactions weren't searched for and no barrier was calculated, so a member with no remark on a lower product may be only metastable too. Members can also differ in their cell, as each one's coverage shows, and unlike surfaces in their slab's thickness and in how fully they're ended."], "members": [{"member": "SiH4", "note": "1.0 per nm²; no bond to the surface; the search also met a lower product of a reaction, at -2.61 eV in r²SCAN+rVV10; its class is unchecked against measurements; its own record has a doubt", "r²SCAN+rVV10": -0.31, "vdW-DF2": -0.42}, {"member": "SiHMe3", "note": "1.0 per nm²; H bonded to the surface's Ir at 1.96 Å; the search also met a lower product of a reaction, at -2.49 eV in r²SCAN+rVV10; its class is unchecked against measurements; its own record has a doubt. ", "r²SCAN+rVV10": -0.71, "rev-vdW-DF2": -0.54, "vdW-DF2": -0.45}, {"member": "SiMe4", "note": "1.0 per nm²; H bonded to the surface's Ir at 1.95 Å; its class is unchecked against measurements", "r²SCAN+rVV10": -0.76, "rev-vdW-DF2": -0.57, "vdW-DF2": -0.46}], "agreement": {"margin": 0.05, "all methods": {"on_each_member's_sign": {"agree": 3, "disagree": 0}, "on_each_pair's_order": {"agree": 0, "disagree": 0, "too_close_to_tell": 3}}, "vdW-DF2 against r²SCAN+rVV10": {"on_each_member's_sign": {"agree": 3, "disagree": 0}, "on_each_pair's_order": {"agree": 0, "disagree": 0, "too_close_to_tell": 3}, "mean_difference": 0.15, "mean_absolute_difference_as_percent_of_the_mean_size": 37.6, "mean_absolute_difference_in_changes_between_members_as_percent_of_their_mean_size": 91.1}, "rev-vdW-DF2 against r²SCAN+rVV10": {"on_each_member's_sign": {"agree": 2, "disagree": 0}, "on_each_pair's_order": {"agree": 0, "disagree": 0, "too_close_to_tell": 1}, "mean_difference": 0.18, "mean_absolute_difference_as_percent_of_the_mean_size": 24.5, "mean_absolute_difference_in_changes_between_members_as_percent_of_their_mean_size": 40.0}}}]}